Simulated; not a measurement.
{"series": "Pairs of an interstitial H with a defect on a site of Si in 4H-SiC, at the charge +1", "what_changes": "the partner", "about": "These values are gathered from the members' own records, and the series may have further members that aren't given here. A pair of members is compared in the methods that have both. The methods disagree on it if two put it in opposite orders, each by more than any stated margin, and it's otherwise too close to tell if one is within that margin. Signs are counted likewise. A percentage is null where the mean size is within the margin. Agreement between methods doesn't show that they're right.", "quantities": [{"quantity": "the relaxation volume with the Fermi level tied to the conduction band's edge, in Å³", "methods_and_checks": ["Plane-wave PAW DFT, from supercells' stresses, with each method on its own lattice. Against measurements, and as a share of their mean size, HSE06 missed the volumes of 12 dopants in Si, Ge, GaAs and diamond by 20% on average, the pressure shifts of 16 levels in Si, Ge, GaAs and InP by 19%, and the traceless dipoles of 6 defects in Si and diamond by 26%, with every clear sign right. Most of those levels' shifts are largely the band's own. No other host was checked, and so no oxide or nitride."], "members": [{"member": "C on a site of Si", "HSE06": -3.3, "DD-r²SCAN": -3.1, "r²SCAN": -3.1}, {"member": "Mg on a site of Si", "HSE06": 9.5, "DD-r²SCAN": 9.6, "r²SCAN": 9.5}, {"member": "Ti on a site of Si", "HSE06": 9.6, "DD-r²SCAN": 9.9, "r²SCAN": 10.1}, {"member": "vanadium on a site of Si", "HSE06": 7.5, "DD-r²SCAN": 7.7, "r²SCAN": 7.7}], "agreement": {"margin": 0.7, "all methods": {"on_each_member's_sign": {"agree": 4, "disagree": 0}, "on_each_pair's_order": {"agree": 5, "disagree": 0, "too_close_to_tell": 1}}, "DD-r²SCAN against HSE06": {"on_each_member's_sign": {"agree": 4, "disagree": 0}, "on_each_pair's_order": {"agree": 5, "disagree": 0, "too_close_to_tell": 1}, "mean_difference": 0.2, "mean_absolute_difference_as_percent_of_the_mean_size": 2.7, "mean_absolute_difference_in_changes_between_members_as_percent_of_their_mean_size": 1.5}, "r²SCAN against HSE06": {"on_each_member's_sign": {"agree": 4, "disagree": 0}, "on_each_pair's_order": {"agree": 5, "disagree": 0, "too_close_to_tell": 1}, "mean_difference": 0.225, "mean_absolute_difference_as_percent_of_the_mean_size": 3.0, "mean_absolute_difference_in_changes_between_members_as_percent_of_their_mean_size": 3.7}}}]}